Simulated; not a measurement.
{"material": "Cmcm Hf₃AlN(001) on I4mm Pb₂ZrTiO₆(100) [perovskite (110)]", "family": "metals on semiconductors and insulators", "design": {"substrate": "Pb2ZrTiO6", "film": "Hf3AlN", "fit": 1}, "method": "One abrupt interface between two stoichiometric slabs in vacuum, at 0 K, with the film strained to the substrate. Indices are on the axes of each space group's standard setting. Each crystal was relaxed beforehand in r²SCAN+rVV10 in VASP. The learned potential PET-MAD ranked its faces and endings, and with D3 chose the arrangement, and but for magnetic metals and some other magnets set the film's thinning and inner displacements and each slab's far face, which DFT holds as they are. r²SCAN+rVV10 in our DFT code (PAW, 480 eV, dipole correction) relaxed up to 6 Å on each side of the interface, and the same atoms of each slab alone, for up to three pairs of endings. The values are those of the pair with the highest work of separation less the cost of its two cuts, which is the potential's less what the bare slabs gain in DFT. Band edges are those of the unstrained bulk crystals in HSE06, plus any spin–orbit shift, lined up by the atoms' potentials in each slab's middle, and followed to the interface along any field there. The spin–orbit shifts of Pb₂ZrTiO₆ are HSE06's own, on that build. They're how far the whole zone's edges move, against the mean potential, when the coupling is turned on.", "check_against_measurements": {"summary": "The barriers were compared with published measurements on 249 pairs, whatever face was measured and with a pair's two barriers related by its measured gap, and were 0.45 eV off for electrons and 0.53 for holes (root mean square), with the largest misses on wide gaps. Their differences between two substrates under one metal beat predicting none, though for electrons only narrowly without the gaps of over 5 eV, but those between two metals on one substrate didn't: they were 0.44 eV off against 0.38, though 70% of those measured at 0.2 eV or more had the right sign. The works were compared with those of 62 pairs, mostly from liquid drops on ceramics or glass and then raised by 28% (the median by which the solid metals' calculated surface energies exceed their liquids' measured surface tensions), and were 0.76 J/m² too high on average, most of all on nitrides, SiC and diamond, and their differences were worse than predicting none (1.04 against 0.54 J/m²). The dipole is unchecked. Where two metals' barriers were calculated to differ by 0.65 eV or more, the measured difference was typically a third of that, so a ranking of metals is the calculation's, and may not hold in real contacts. The 25 electron barriers that were calculated at 0.6 eV or less, with 1.5 eV or more for holes, were 0.5 eV too low on average. About a fifth of the library was added after this comparison: most of its magnets, ordered alloys and semimetals, every crystal of over 24 atoms, and those with Pr, Nd or a noble gas. Eleven electron barriers with those metals, seven of them Cr's, were then 0.77 eV off, or 0.43 without Cr on BN, which was 2.2 eV too low. Three more were stopped unfinished.", "properties": {"electron barrier": {"bar": "missed, with an error in a change of substrate of 0.63 eV, against a bar of 0.40 and 1.31 for predicting no change", "least_change_taken_as_resolved": "0.65 eV"}, "hole barrier": {"bar": "missed, with an error in a change of substrate of 0.80 eV, against a bar of 0.40 and 1.71 for predicting no change", "least_change_taken_as_resolved": "0.8 eV"}}, "failed": {"a barrier's change between two metals on one substrate": "an error of 0.44 eV, against a bar of 0.40 and 0.38 for predicting no change", "work of separation": "an error in a change of 1.04 J/m², against a bar of 0.45 and 0.54 for predicting no change"}}, "known_limit": "Against measurements of liquid metals on crystals with a gap, this method's works of separation did worse than predicting no change. They are those of ideal, clean faces, and can be many times the measured ones, above all on diamond, SiC and nitrides. Our DFT code often warns that a k-mesh, which is shifted off Γ, lacks the crystal's symmetry. For 107 bulk crystals with that warning, the HSE06 gaps were within 0.1 eV of VASP's. Its effect on the slabs is untested.", "warnings": ["Pb₂ZrTiO₆ is a small ordered cell, which stands for a crystal whose mixed atoms are usually disordered. Its gap and band edges may differ from a random one's by a few tenths of an eV.", "Nothing tests how far the two crystals would react in time, or whether this interface could be grown. Other faces, endings or oxygen contents can give very different values."], "caution": "Some of these results are doubtful; see the notes after them.", "substrate": {"formula": "Pb2ZrTiO6", "space_group": "I4mm", "lattice_lengths_A": [5.683, 5.683, 8.287], "face": "(100)", "cells_in_the_ending": 1, "outer_planes_before_relaxing": "O₂, Pb₂ZrTiO₂ at 1.5 Å, O₄ at 2.9 Å (the cut goes through a plane of O₄, and leaves it partly filled, with O₂)", "on_the_relaxed_bare_face": "each element's outermost atom lies at a depth of 0.0 Å for Pb, 1.0 Å for O, 2.0 Å for Zr and 2.3 Å for Ti", "hse06_gap_eV": 3.11, "r2scan_rvv10_gap_without_spin_orbit_coupling_eV": 2.58, "spin_orbit_coupling_included": true, "bare_ionisation_energy_eV": 6.42, "bare_electron_affinity_eV": 3.31}, "film": {"formula": "Hf3AlN", "space_group": "Cmcm", "lattice_lengths_A": [3.295, 11.325, 8.834], "face": "(001)", "cells_in_the_ending": 1, "outer_planes_before_relaxing": "Hf, N at 0.4 Å, Hf at 0.7 Å, HfAl at 2.6 Å", "on_the_relaxed_bare_face": "each element's outermost atom lies at a depth of 0.0 Å for Hf, 0.2 Å for N and 2.5 Å for Al", "note": "The lattice lengths are the unstrained crystal's, and the bare levels the strained film's.", "bare_work_function_eV": 3.69}, "fit": "5 cells of Hf₃AlN(001) on 2 of Pb₂ZrTiO₆(100), with [510] along [011], in 94.2 Å² and 215 atoms; the film is strained by +0.6% and +0.4% in the plane and +0.0% along its normal", "values": {"electron_barrier_eV": 0.13, "hole_barrier_eV": 2.98, "work_of_separation_J_per_m2": 3.01, "shortest_distance_across_A": 2.07, "interface_dipole_eV": 0.25}, "standard_errors": {"electron_barrier_eV": 0.2, "hole_barrier_eV": 0.2, "interface_dipole_eV": 0.2}, "definitions": {"electron_barrier_eV": "The substrate's conduction edge less the Fermi level.", "hole_barrier_eV": "The Fermi level less the substrate's valence edge.", "work_of_separation_J_per_m2": "The energy to part the interface into two relaxed slabs, with the film still strained.", "shortest_distance_across_A": "The shortest distance between an atom of the substrate and one of the film.", "interface_dipole_eV": "How far joining raises the film's levels against the substrate's, from where a common vacuum level puts them.", "standard_errors": "Rough allowances for tied endings, a field in a slab, charge in r²SCAN's bands or a semimetal's gap on the k-mesh. They aren't statistical, and leave out the method's own error."}, "search": ["the learned potential PET-MAD, with D3's dispersion, relaxed 32 placings of 2 pairs of endings, and has a work of separation of 3.08 J/m² for this one", "Pb₂ZrTiO₆ ends, before relaxing and in one cell of its face, in O₂, Pb₂ZrTiO₂ at 1.5 Å, O₄ at 2.9 Å (the cut goes through a plane of O₄, and leaves it partly filled, with O₂)", "Hf₃AlN ends, before relaxing and in one cell of its face, in Hf, N at 0.4 Å, Hf at 0.7 Å, HfAl at 2.6 Å", "Pb₂ZrTiO₆'s indices are on its ordered cell's axes, and its (100) is the (110) face of its parent perovskite"], "other_endings": ["in the same DFT with Hf₃AlN ending in HfAl, Hf at 1.8 Å, N at 2.2 Å, Hf at 2.6 Å, which ranks 0.23 J/m² behind: electron barrier 0.20 eV, hole barrier 2.91 eV, dipole +0.50 eV and work of separation 2.76 J/m², with a bare work function of 4.00 eV for Hf₃AlN and Al–O nearest across (its joined cell's furthest atom, of O, moved 2.08 Å; less sure, for a rearranged joined cell, a rearranged bare slab and the start of a reaction or of mixing)"], "bonding": "shortest distance across 2.07 Å (Hf–O, the film's atom first); contacts within 1.17 times their covalent radii and 0.7 Å of both atoms' shortest: Hf–O 13.8 per nm² at 2.07–2.26 Å, Hf–Pb 3.2 per nm² at 2.90–3.59 Å", "structure": {"cell_A": [[5.683, 8.287, 0.0], [-5.683, 8.287, 0.0], [0.0, 0.0, 46.08]], "symbols": "O O Pb Pb Zr Ti O O O O O O Pb Pb Zr Ti O O O O O O Pb Pb Zr Ti O O O O O O Pb Pb Zr Ti O O O O O O Pb Pb Zr Ti O O O O O O Pb Pb Zr Ti O O O O O O Pb Pb Zr Ti O O O O O O Pb Pb Zr Ti O O O O O O Pb Pb Zr Ti O O O O O O Pb Pb Zr Ti O O O O O O Pb Pb Zr Ti O O O O O O Pb Pb Zr Ti O O O O O O Pb Pb Zr Ti O O O O O O Pb Pb Zr Ti O O O O Hf Al Hf N Hf Hf Al Hf N Hf Hf Al Hf N Hf Hf Al Hf N Hf Hf Al Hf N Hf Hf Al Hf N Hf Hf Al Hf N Hf Hf Al Hf N Hf Hf Al Hf N Hf Hf Al Hf N Hf Hf Al Hf N Hf Hf Al Hf N Hf Hf Al Hf N Hf Hf Al Hf N Hf Hf Al Hf N Hf", "substrate_atoms": 140, "positions_from_the_learned_potential_A": [[1.81, 6.65, 6.78], [-1.33, 10.69, 6.74], [-2.9, 8.49, 7.74], [-2.56, 12.51, 7.46], [0.25, 14.78, 7.91], [-0.09, 10.62, 8.0], [-0.2, 4.53, 7.87], [0.29, 8.75, 7.97], [-1.11, 10.74, 9.5], [1.73, 2.71, 8.85], [1.28, 6.54, 9.55], [4.04, 6.8, 9.11], [-0.1, 12.59, 10.8], [0.16, 8.4, 10.75], [-2.87, 10.69, 10.6], [2.92, 6.5, 10.6], [-3.03, 8.72, 10.57], [3.03, 4.66, 10.68], [1.46, 6.78, 12.05], [4.22, 6.78, 12.05], [-1.38, 10.92, 12.14], [1.38, 2.64, 12.14], [-2.84, 8.36, 13.51], [2.84, 4.21, 13.51], [-0.0, 14.78, 13.51], [-0.0, 10.65, 13.51], [0.0, 4.54, 13.51], [-0.0, 8.82, 13.51], [-1.38, 10.92, 14.89], [1.38, 2.64, 14.89], [1.46, 6.78, 14.98], [4.22, 6.78, 14.98], [-0.0, 12.5, 16.36], [-0.0, 8.36, 16.36], [-2.84, 10.63, 16.36], [2.84, 6.51, 16.36], [-2.84, 8.68, 16.36], [2.84, 4.67, 16.36], [1.46, 6.78, 17.73], [4.22, 6.78, 17.73], [-1.38, 10.92, 17.82], [1.38, 2.64, 17.82], [-2.84, 8.36, 19.2], [2.84, 4.21, 19.2], [-0.0, 14.78, 19.2], [-0.0, 10.65, 19.2], [0.0, 4.54, 19.2], [-0.0, 8.82, 19.2], [-1.38, 10.92, 20.58], [1.38, 2.64, 20.58], [1.43, 6.71, 20.74], [4.24, 6.85, 20.73], [-0.01, 12.6, 21.87], [0.12, 8.47, 21.83], [-2.79, 10.64, 22.11], [2.87, 6.47, 22.18], [-2.84, 8.71, 21.98], [2.89, 4.7, 21.96], [1.5, 6.42, 23.6], [4.21, 6.83, 23.58], [-1.17, 10.99, 23.28], [1.27, 2.59, 23.42], [-2.03, 8.66, 25.93], [-2.25, 11.71, 25.95], [0.07, 15.42, 24.75], [0.04, 2.55, 24.71], [0.09, 4.28, 25.5], [0.24, 8.66, 24.27], [-1.43, 2.45, 27.0], [4.34, 7.31, 26.98], [-3.87, 6.65, 6.78], [-1.33, 2.4, 6.74], [2.78, 8.49, 7.74], [-2.56, 4.22, 7.46], [0.25, 6.49, 7.91], [-0.09, 2.33, 8.0], [-0.2, 12.82, 7.87], [0.29, 0.46, 7.97], [-1.11, 2.46, 9.5], [1.73, 11.0, 8.85], [-4.41, 6.54, 9.55], [-1.64, 6.8, 9.11], [-0.1, 4.3, 10.8], [-5.52, 8.4, 10.75], [2.81, 10.69, 10.6], [-2.76, 6.5, 10.6], [2.65, 8.72, 10.57], [-2.65, 4.66, 10.68], [-4.22, 6.78, 12.05], [-1.46, 6.78, 12.05], [-1.38, 2.64, 12.14], [1.38, 10.92, 12.14], [2.84, 8.36, 13.51], [-2.84, 4.21, 13.51], [-0.0, 6.49, 13.51], [-0.0, 2.36, 13.51], [0.0, 12.82, 13.51], [-0.0, 0.53, 13.51], [-1.38, 2.64, 14.89], [1.38, 10.92, 14.89], [-4.22, 6.78, 14.98], [-1.46, 6.78, 14.98], [-0.0, 4.21, 16.36], [-0.0, 0.07, 16.36], [2.84, 10.63, 16.36], [-2.84, 6.51, 16.36], [2.84, 8.68, 16.36], [-2.84, 4.67, 16.36], [-4.22, 6.78, 17.73], [-1.46, 6.78, 17.73], [-1.38, 2.64, 17.82], [1.38, 10.92, 17.82], [2.84, 8.36, 19.2], [-2.84, 4.21, 19.2], [-0.0, 6.49, 19.2], [-0.0, 2.36, 19.2], [0.0, 12.82, 19.2], [-0.0, 0.53, 19.2], [-1.38, 2.64, 20.58], [1.38, 10.92, 20.58], [-4.25, 6.85, 20.65], [-1.47, 6.74, 20.65], [0.09, 4.33, 21.74], [-5.52, 8.46, 21.74], [2.85, 10.7, 22.09], [-2.79, 6.5, 22.09], [2.62, 8.75, 22.11], [-2.88, 4.7, 21.9], [-4.27, 6.83, 23.38], [-1.49, 6.42, 23.48], [-1.44, 2.63, 23.68], [1.42, 11.28, 23.52], [2.38, 8.28, 25.3], [2.49, 12.5, 25.2], [-0.06, 6.28, 24.78], [0.05, 10.42, 24.59], [0.5, 13.81, 25.81], [0.18, 0.81, 25.51], [1.31, 10.67, 26.11], [-1.47, 5.69, 27.14], [0.8, 12.32, 39.11], [-1.58, 13.98, 39.34], [2.76, 4.03, 37.39], [1.28, 2.38, 36.99], [-0.17, 13.98, 36.65], [1.77, 5.69, 34.82], [-1.59, 12.32, 34.81], [-0.16, 13.98, 32.99], [1.3, 2.37, 32.62], [-2.92, 12.31, 32.22], [0.83, 12.3, 30.43], [-1.49, 13.97, 30.38], [2.67, 4.03, 28.7], [1.17, 2.38, 28.26], [-0.14, 13.96, 27.76], [-4.88, 7.35, 39.11], [4.11, 9.0, 39.34], [2.76, 7.35, 37.39], [1.28, 5.69, 36.99], [-0.17, 0.72, 36.65], [1.77, 9.01, 34.82], [4.09, 7.35, 34.81], [-0.16, 0.72, 32.99], [1.3, 5.69, 32.62], [2.77, 7.34, 32.23], [-4.93, 7.37, 30.45], [4.11, 9.01, 30.32], [2.8, 7.28, 28.47], [1.28, 5.65, 28.26], [-0.2, 0.76, 27.67], [0.8, 2.37, 39.11], [-1.58, 4.03, 39.34], [2.76, 10.66, 37.39], [1.28, 9.01, 36.99], [-0.17, 4.03, 36.65], [1.77, 12.32, 34.82], [-1.59, 2.38, 34.81], [-0.16, 4.03, 32.99], [1.3, 9.0, 32.62], [2.77, 10.66, 32.25], [0.73, 2.37, 30.46], [-1.56, 4.01, 30.35], [2.73, 10.65, 28.4], [1.31, 8.95, 28.26], [-0.17, 4.07, 27.7], [0.8, 5.69, 39.11], [-1.58, 7.35, 39.34], [-2.92, 5.69, 37.39], [1.28, 12.32, 36.99], [-0.17, 7.35, 36.65], [-3.91, 7.35, 34.82], [-1.59, 5.69, 34.81], [-0.16, 7.35, 32.99], [1.3, 12.32, 32.62], [-2.92, 5.7, 32.22], [0.77, 5.68, 30.47], [-1.5, 7.4, 30.39], [-2.93, 5.76, 28.59], [1.32, 12.37, 28.27], [-0.1, 7.31, 27.86], [0.8, 9.0, 39.11], [-1.58, 10.66, 39.34], [-2.92, 9.01, 37.39], [-4.4, 7.35, 36.99], [-0.17, 10.66, 36.65], [-3.91, 10.66, 34.82], [-1.59, 9.01, 34.81], [-0.16, 10.66, 32.99], [-4.38, 7.35, 32.62], [-2.93, 9.01, 32.24], [0.87, 9.0, 30.43], [-1.46, 10.64, 30.38], [-3.05, 9.06, 28.64], [-4.45, 7.35, 28.25], [-0.08, 10.61, 27.71]], "relaxed_positions_A": [[1.81, 6.65, 6.78], [-1.33, 10.69, 6.74], [-2.9, 8.49, 7.74], [-2.56, 12.51, 7.46], [0.25, 14.78, 7.91], [-0.09, 10.62, 8.0], [-0.2, 4.53, 7.87], [0.29, 8.75, 7.97], [-1.11, 10.74, 9.5], [1.73, 2.71, 8.85], [1.28, 6.54, 9.55], [4.04, 6.8, 9.11], [-0.1, 12.59, 10.8], [0.16, 8.4, 10.75], [-2.87, 10.69, 10.6], [2.92, 6.5, 10.6], [-3.03, 8.72, 10.57], [3.03, 4.66, 10.68], [1.46, 6.78, 12.05], [4.22, 6.78, 12.05], [-1.38, 10.92, 12.14], [1.38, 2.64, 12.14], [-2.84, 8.36, 13.51], [2.84, 4.21, 13.51], [0.0, 14.78, 13.51], [0.0, 10.65, 13.51], [0.0, 4.54, 13.51], [0.0, 8.82, 13.51], [-1.38, 10.92, 14.89], [1.38, 2.64, 14.89], [1.46, 6.78, 14.98], [4.22, 6.78, 14.98], [0.0, 12.5, 16.36], [0.0, 8.36, 16.36], [-2.84, 10.63, 16.36], [2.84, 6.51, 16.36], [-2.84, 8.68, 16.36], [2.84, 4.67, 16.36], [1.46, 6.78, 17.73], [4.22, 6.78, 17.73], [-1.38, 10.92, 17.82], [1.38, 2.64, 17.82], [-2.84, 8.36, 19.2], [2.84, 4.21, 19.2], [0.0, 14.78, 19.2], [0.0, 10.65, 19.2], [0.0, 4.54, 19.2], [0.0, 8.82, 19.2], [-1.38, 10.92, 20.58], [1.38, 2.64, 20.58], [1.43, 6.73, 20.7], [4.23, 6.86, 20.71], [0.05, 12.65, 21.89], [0.1, 8.42, 21.87], [-2.77, 10.64, 22.1], [2.86, 6.5, 22.18], [-2.83, 8.7, 21.99], [2.81, 4.7, 21.9], [1.45, 6.47, 23.53], [4.22, 6.76, 23.53], [-1.17, 11.03, 23.28], [1.27, 2.61, 23.38], [-1.97, 8.45, 25.94], [-2.15, 11.48, 26.03], [0.03, 15.39, 24.78], [0.07, 2.53, 24.71], [0.28, 4.25, 25.46], [0.12, 8.66, 24.35], [-1.11, 2.46, 27.03], [4.6, 7.36, 26.97], [-3.87, 6.65, 6.78], [-1.33, 2.4, 6.74], [2.78, 8.49, 7.74], [-2.56, 4.22, 7.46], [0.25, 6.49, 7.91], [-0.09, 2.33, 8.0], [-0.2, 12.82, 7.87], [0.29, 0.46, 7.97], [-1.11, 2.46, 9.5], [1.73, 11.0, 8.85], [-4.41, 6.54, 9.55], [-1.64, 6.8, 9.11], [-0.1, 4.3, 10.8], [-5.52, 8.4, 10.75], [2.81, 10.69, 10.6], [-2.76, 6.5, 10.6], [2.65, 8.72, 10.57], [-2.65, 4.66, 10.68], [-4.22, 6.78, 12.05], [-1.46, 6.78, 12.05], [-1.38, 2.64, 12.14], [1.38, 10.92, 12.14], [2.84, 8.36, 13.51], [-2.84, 4.21, 13.51], [0.0, 6.49, 13.51], [0.0, 2.36, 13.51], [0.0, 12.82, 13.51], [0.0, 0.53, 13.51], [-1.38, 2.64, 14.89], [1.38, 10.92, 14.89], [-4.22, 6.78, 14.98], [-1.46, 6.78, 14.98], [0.0, 4.21, 16.36], [0.0, 0.07, 16.36], [2.84, 10.63, 16.36], [-2.84, 6.51, 16.36], [2.84, 8.68, 16.36], [-2.84, 4.67, 16.36], [-4.22, 6.78, 17.73], [-1.46, 6.78, 17.73], [-1.38, 2.64, 17.82], [1.38, 10.92, 17.82], [2.84, 8.36, 19.2], [-2.84, 4.21, 19.2], [0.0, 6.49, 19.2], [0.0, 2.36, 19.2], [0.0, 12.82, 19.2], [0.0, 0.53, 19.2], [-1.38, 2.64, 20.58], [1.38, 10.92, 20.58], [-4.24, 6.86, 20.63], [-1.48, 6.77, 20.63], [0.2, 4.37, 21.81], [-5.51, 8.44, 21.78], [2.89, 10.7, 22.09], [-2.79, 6.5, 22.1], [2.65, 8.75, 22.09], [-2.91, 4.72, 21.82], [-4.29, 6.8, 23.37], [-1.45, 6.38, 23.42], [-1.42, 2.66, 23.7], [1.44, 11.38, 23.47], [2.33, 8.25, 25.41], [2.52, 12.53, 25.21], [-0.07, 6.26, 24.84], [0.11, 10.44, 24.51], [0.55, 13.76, 25.78], [0.33, 0.79, 25.45], [1.33, 10.69, 25.97], [-1.06, 5.72, 27.07], [1.18, 12.36, 39.12], [-1.2, 14.02, 39.35], [3.13, 4.08, 37.4], [1.66, 2.42, 36.99], [0.2, 14.02, 36.66], [2.15, 5.74, 34.83], [-1.22, 12.36, 34.82], [0.22, 14.02, 33.0], [1.67, 2.42, 32.63], [-2.55, 12.36, 32.23], [1.18, 12.37, 30.43], [-1.14, 14.01, 30.4], [3.0, 4.09, 28.74], [1.52, 2.42, 28.27], [0.18, 14.04, 27.8], [-4.51, 7.39, 39.12], [4.48, 9.05, 39.35], [3.13, 7.39, 37.4], [1.66, 5.74, 36.99], [0.2, 0.76, 36.66], [2.15, 9.05, 34.83], [4.47, 7.39, 34.82], [0.22, 0.76, 33.0], [1.67, 5.73, 32.63], [3.14, 7.38, 32.24], [-4.55, 7.4, 30.46], [4.5, 9.02, 30.35], [3.14, 7.32, 28.5], [1.62, 5.7, 28.27], [0.14, 0.77, 27.7], [1.18, 2.42, 39.12], [-1.2, 4.08, 39.35], [3.13, 10.71, 37.4], [1.66, 9.05, 36.99], [0.2, 4.08, 36.66], [2.15, 12.37, 34.83], [-1.22, 2.42, 34.82], [0.22, 4.08, 33.0], [1.67, 9.05, 32.63], [3.15, 10.7, 32.23], [1.07, 2.41, 30.47], [-1.19, 4.11, 30.36], [3.14, 10.7, 28.52], [1.68, 9.04, 28.23], [0.17, 4.08, 27.69], [1.18, 5.73, 39.12], [-1.2, 7.39, 39.35], [-2.55, 5.74, 37.4], [1.66, 12.37, 36.99], [0.2, 7.39, 36.66], [-3.53, 7.39, 34.83], [-1.22, 5.74, 34.82], [0.22, 7.39, 33.0], [1.67, 12.36, 32.63], [-2.55, 5.74, 32.24], [1.12, 5.75, 30.48], [-1.17, 7.42, 30.39], [-2.55, 5.8, 28.52], [1.67, 12.37, 28.21], [0.23, 7.34, 27.88], [1.18, 9.05, 39.12], [-1.2, 10.71, 39.35], [-2.55, 9.05, 37.4], [-4.02, 7.39, 36.99], [0.2, 10.71, 36.66], [-3.53, 10.71, 34.83], [-1.22, 9.05, 34.82], [0.22, 10.71, 33.0], [-4.01, 7.39, 32.63], [-2.55, 9.06, 32.23], [1.18, 9.03, 30.44], [-1.1, 10.71, 30.4], [-2.68, 9.11, 28.68], [-4.11, 7.37, 28.22], [0.26, 10.68, 27.76]], "largest_force_eV_per_A": 0.056}, "notes_on_the_results": {"warnings": ["Pb₂ZrTiO₆'s bare levels, and so the dipole, are those of its partly filled plane, and may be far from a real surface's. So may the line-up, where the crystals hardly bond.", "The Fermi level has reached r²SCAN's own conduction band, whose carriers hold it back, so the barriers are less sure. The edges are read just behind the relaxed atoms.", "The joined cell has rearranged, moving an atom of O in Pb₂ZrTiO₆ by 2.6 Å, and another search could end elsewhere.", "The crystals have begun to react or mix, and the values include that. These atoms have lost at least half of their shortest bonds to their own crystal, and are bonded to the other: 2 Pb of Pb₂ZrTiO₆ (from O to Hf) and 1 O of Pb₂ZrTiO₆ (from Ti to Hf).", "Alone, the slab of Pb₂ZrTiO₆ has rearranged, moving an atom of Pb by 2.9 Å. Its bare levels are that slab's, and the work is measured against it.", "The comparison with measurements had no search of the whole zone, and took every spin–orbit shift from r²SCAN, so it doesn't test how the edges of Pb₂ZrTiO₆ are found here."]}, "run_times": ["structure search with the learned potential PET-MAD and D3 (215 atoms): 870 s on 16 vCPUs (AMD EPYC).", "r²SCAN+rVV10 potentials and edges of a bulk crystal in our DFT code (10 atoms): 7 s on 16 vCPUs (AMD EPYC).", "HSE06 band edges of a bulk crystal in our DFT code (10 atoms): 39 s on 16 vCPUs (Intel Xeon).", "r²SCAN+rVV10 relaxation of a slab in our DFT code, 5 runs (75 to 215 atoms): 142 to 3,464 s each on 16 vCPUs (AMD EPYC, Intel Xeon).", "r²SCAN+rVV10 single point of a slab in our DFT code, 2 runs (215 atoms): 373 to 427 s each on 60 vCPUs (AMD EPYC).", "r²SCAN+rVV10 single point of a slab in our DFT code, 3 runs (75 to 140 atoms): 165 to 648 s each on 16 vCPUs (Intel Xeon).", "HSE06 band edges of Pb₂ZrTiO₆, at listed points and over the zone, in our DFT code (10 atoms): 21 s on 16 vCPUs (AMD EPYC).", "HSE06 band edges of Pb₂ZrTiO₆ over the zone, without and with spin–orbit coupling, each started from r²SCAN, in our DFT code (10 atoms): 351 s on 16 vCPUs (Intel Xeon)."]}